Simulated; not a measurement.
{"formula": "TiTa3Se6", "space_group": "P6_322", "property": "Bader charges", "method": {"name": "r²SCAN, with Bader's analysis of the density", "program": "our DFT code", "known_error": "In our tests on over 100 crystals, our DFT code's and VASP's mean charges of an element differed by 0.01 e in the median, and by about 0.3 e at most, in perchlorates, where our DFT code's match a calculation with all the electrons."}, "notes": ["A Bader charge is not an oxidation state: in a salt it's usually smaller, and in an alloy it also counts how the atoms share the space.", "Our own script averages the atoms' charges, and gives any maximum of the density on a bond between two like atoms of a non-metal or metalloid to those atoms.", "Electrons between the atoms, as in an electride, count as an atom's unless the density has a maximum there.", "The values leave out spin–orbit coupling.", "The remaining notes are on the crystal's structure and ground state.", "Without a U, r²SCAN can turn an insulating sulfide or selenide with moments into a metal, as r²SCAN did GaV₄S₈ in our tests, though most such metals had no gap in HSE06 either.", "r²SCAN can give a metal moments that are too large, or that the real one lacks, and can choose the wrong order."], "caution": "The crystal's structure or ground state is in some doubt; see the notes after the results.", "structure": {"cell": {"a": 6.005, "c": 13.156}, "sites": [["Ti", "2c", "1/3", "2/3", 0.25], ["Ta", "2a", 0, 0, 0], ["Ta", "4f", "1/3", "2/3", 0.0001], ["Se", "12i", 0.0034, 0.333, 0.8733]], "relaxed_in": "r²SCAN", "starting_structure": "a guess, made by putting other elements into another crystal's structure, and relaxing or resizing it with learned potentials"}, "values": {"mean_charges_e": {"Ti": 1.52, "Ta": 1.44, "Se": -0.98}, "mean_basin_volumes_Å3": {"Ti": 10.9, "Ta": 14.7, "Se": 25.1}}, "ground_state": {"method": "r²SCAN", "program": "our DFT code", "energy_above_hull_meV_per_atom": 0, "magnetic_order": "ferromagnetic", "kind_of_order_is_decided_in_this_method": false}, "notes_on_the_results": {"notes": ["The remaining notes are on the crystal's structure and ground state.", "The magnetic order is undecided, since the lowest states are too close to rank with confidence."]}, "run_times": {"this_property": ["Our DFT code, r²SCAN single point with Bader charges (20 atoms, 240 k-points, spin-polarised): 2.9 min on 16 vCPUs (Intel Xeon)."]}}